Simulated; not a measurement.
{"property": "wetting of a surface by a metal: the energies of its first pseudomorphic layers", "metal": "Pt", "substrate": "bare TaC(100)", "series": ["Whole layers on bare TaC(100), by the metal", "Whole layers of Pt, by the substrate"], "slab": "The slab was cut from the bulk crystal, with 8 atomic layers. The lowest 2 are held at the bulk's places. Its cell has 16 atoms. ", "method": "Plane-wave PAW DFT, with a dipole correction, a 15×15 k-mesh and 0.15 eV of Gaussian smearing, from which the energies are extrapolated to none. r²SCAN+rVV10 (cutoff 570 eV) chose the structures. PBEsol (420 eV), rev-vdW-DF2 (420 eV) and RPBE (420 eV) relaxed those again wherever they give a value, with no wider search. All are on r²SCAN+rVV10's lattice. In the DFT code each final energy had a search for lower electronic states with collinear spins, which doesn't try every magnetic order. There is no spin–orbit, zero-point or thermal term, and no vibrations were calculated. The free atom is in each method's lowest state, which needn't be the real atom's.", "search": "Each layer has one atom in the face's smallest cell. It was relaxed from several symmetric places on each of the lowest stacks so far. Each method then relaxed the best again from a shifted start with no symmetry, while the other places may be saddles. The face's smallest cell allows nothing with a longer period, such as a slightly denser or looser layer, a dislocation, a ripple, or an alloy or antiferromagnetic order within a layer, any of which could lie lower. The clean face is unreconstructed too, which favours wetting where the real one reconstructs.", "definitions": "A layer's energy is the best stack's with it less the best without it, for each atom, over the unstrained bulk metal. If the first is negative, a whole layer is lower than large islands on this bare surface, so the metal wets it in equilibrium. If it's positive, this pseudomorphic layer alone doesn't wet.", "known_errors": "This method missed our own mark against measurements. In r²SCAN+rVV10 the first layer's sign gave the observed growth in 29 of 35 pairs, and wrongly said 'wets' in 1 and 'does not wet' in 5, while guessing that metals alone are wetted gets 29. Most of the latter misses are cobalt's. Real growth needn't be in equilibrium, and no nitride or carbide was among those pairs. On twelve of their own faces, metals' layers, which should be zero, were within 0.04 eV of it (about 1% of their cohesive energies). The smallest cell can hold a layer that isn't stable. ", "doubts": ["Some of these results are doubtful; see the notes after them."], "layers'_energies_over_the_bulk_metal_eV": {"layer 1": {"r²SCAN+rVV10": 0.58, "PBEsol": 0.51, "rev-vdW-DF2": 0.44, "RPBE": 0.41}, "layer 2": {"r²SCAN+rVV10": 0.11, "PBEsol": 0.13, "rev-vdW-DF2": 0.09, "RPBE": 0.06}, "layer 3": {"r²SCAN+rVV10": 0.17, "PBEsol": 0.15, "rev-vdW-DF2": 0.17, "RPBE": 0.17}}, "agreement_on_the_sign": {"layer 1": "all 4 methods agree", "layer 2": "all 4 methods agree", "layer 3": "all 4 methods agree"}, "first_layer's_change_of_the_surface_energy_J_per_m2": {"r²SCAN+rVV10": 0.94, "PBEsol": 0.82, "rev-vdW-DF2": 0.71, "RPBE": 0.66}, "first_layer's_binding_against_free_atoms_eV": {"r²SCAN+rVV10": 5.53, "PBEsol": 5.91, "rev-vdW-DF2": 5.46, "RPBE": 4.42}, "free_atom's_unpaired_electrons": {"r²SCAN+rVV10": 2.0, "PBEsol": 2.0, "rev-vdW-DF2": 2.0, "RPBE": 2.0}, "bulk_metal_cohesive_energy_eV": {"r²SCAN+rVV10": 6.11, "PBEsol": 6.41, "rev-vdW-DF2": 5.9, "RPBE": 4.83}, "in_r²SCAN+rVV10": {"surface_cell_ang": [[2.62, -1.747], [1.747, 2.62]], "bulk_metal": "fcc, with a = 3.926 Å", "principal_strains_of_the_layers_percent": {"against its own fcc (100)": [13.4, 13.4], "against bcc (100) at the same volume per atom": [1.1, 1.1]}, "clean_slab": {"work_function_eV": 3.68}, "with 1 layer": {"neighbours_beneath_from_the_first_layer_up": ["1 C at 1.98 Å, and straight above C at a depth of 1.98 Å"], "top_layer's_other_places_over_this_one_eV": {"1 Ta at 2.43 Å, and straight above Ta at a depth of 2.43 Å": 0.69}, "bader_charges_from_the_first_layer_up_e": [-0.4], "Hirshfeld_moments_from_the_first_layer_up_muB": [0.0], "top_layer's_d_band_centre_within_-10_to_8_eV_of_the_Fermi_level_eV": -2.58, "work_function_eV": 4.92, "atoms_ang": ["Ta 0.000 0.000 2.000", "C 2.184 0.437 2.000", "C 0.000 0.000 4.227", "Ta 2.184 0.437 4.227", "Ta 0.000 0.000 6.443", "C 2.184 0.437 6.449", "C 0.000 0.000 8.658", "Ta 2.184 0.437 8.682", "Ta 0.000 0.000 10.898", "C 2.184 0.437 10.890", "C 0.000 0.000 13.120", "Ta 2.184 0.437 13.090", "Ta 0.000 0.000 15.294", "C 2.184 0.437 15.383", "Ta 2.184 0.437 17.574", "C 0.000 0.000 17.472", "Pt 0.000 0.000 19.454"]}, "with 2 layers": {"neighbours_beneath_from_the_first_layer_up": ["1 C at 1.99 Å, and straight above C at a depth of 1.99 Å", "4 Pt at 2.75 Å, and straight above Ta at a depth of 3.47 Å"], "bader_charges_from_the_first_layer_up_e": [-0.24, -0.16], "Hirshfeld_moments_from_the_first_layer_up_muB": [0.0, 0.0], "top_layer's_d_band_centre_within_-10_to_8_eV_of_the_Fermi_level_eV": -1.67, "work_function_eV": 5.7, "atoms_ang": ["Ta 0.000 0.000 2.000", "C 2.184 0.437 2.000", "C 0.000 0.000 4.227", "Ta 2.184 0.437 4.227", "Ta 0.000 0.000 6.429", "C 2.184 0.437 6.453", "C 0.000 0.000 8.649", "Ta 2.184 0.437 8.688", "Ta 0.000 0.000 10.898", "C 2.184 0.437 10.878", "C 0.000 0.000 13.118", "Ta 2.184 0.437 13.067", "Ta 0.000 0.000 15.302", "C 2.184 0.437 15.364", "Ta 2.184 0.437 17.576", "C 0.000 0.000 17.447", "Pt 0.000 0.000 19.432", "Pt 2.184 0.437 21.046"]}, "with 3 layers": {"neighbours_beneath_from_the_first_layer_up": ["1 C at 2.00 Å, and straight above C at a depth of 2.00 Å", "4 Pt at 2.78 Å, and straight above Ta at a depth of 3.57 Å", "4 Pt at 2.62 Å and 1 Pt at 3.04 Å, and straight above Pt at a depth of 3.04 Å"], "bader_charges_from_the_first_layer_up_e": [-0.27, -0.01, -0.06], "Hirshfeld_moments_from_the_first_layer_up_muB": [0.02, 0.22, 0.28], "top_layer's_d_band_centre_within_-10_to_8_eV_of_the_Fermi_level_eV": -2.18, "work_function_eV": 5.53, "atoms_ang": ["Ta 0.000 0.000 2.000", "C 2.184 0.437 2.000", "C 0.000 0.000 4.227", "Ta 2.184 0.437 4.227", "Ta 0.000 0.000 6.434", "C 2.184 0.437 6.452", "C 0.000 0.000 8.652", "Ta 2.184 0.437 8.687", "Ta 0.000 0.000 10.898", "C 2.184 0.437 10.884", "C 0.000 0.000 13.119", "Ta 2.184 0.437 13.077", "Ta 0.000 0.000 15.299", "C 2.184 0.437 15.370", "Ta 2.184 0.436 17.560", "C 0.000 0.000 17.468", "Pt -0.001 0.000 19.471", "Pt 2.184 0.437 21.128", "Pt 4.367 0.874 22.516"]}}, "notes_on_the_results": {"doubts": ["The program questioned the state or energy of the free atom in PBEsol (fractionally_occupied_shell) and the free atom in rev-vdW-DF2 (fractionally_occupied_shell)."]}, "run_times": ["r²SCAN+rVV10 relaxation of a clean slab (16 atoms): 367 s on 16 vCPUs (Intel Xeon).", "r²SCAN+rVV10 relaxation of whole layers, with the search for lower states, in the DFT code, 7 runs (17 to 19 atoms): 160 to 850 s each on 16 vCPUs (AMD EPYC, Intel Xeon).", "r²SCAN+rVV10 relaxation of whole layers from a shifted start, with no symmetry, in the DFT code, 7 runs (17 to 19 atoms): 124 to 820 s each on 16 vCPUs (AMD EPYC, Intel Xeon).", "PBEsol relaxation of a clean slab (16 atoms): 26 s on 16 vCPUs (Intel Xeon).", "PBEsol relaxation of whole layers, with the search for lower states, in the DFT code, 3 runs (17 to 19 atoms): 65 to 473 s each on 16 vCPUs (AMD EPYC, Intel Xeon).", "PBEsol relaxation of whole layers from a shifted start, with no symmetry, in the DFT code, 3 runs (17 to 19 atoms): 52 to 94 s each on 16 vCPUs (AMD EPYC, Intel Xeon).", "rev-vdW-DF2 relaxation of a clean slab (16 atoms): 38 s on 16 vCPUs (Intel Xeon).", "rev-vdW-DF2 relaxation of whole layers, with the search for lower states, in the DFT code, 3 runs (17 to 19 atoms): 80 to 282 s each on 16 vCPUs (AMD EPYC, Intel Xeon).", "rev-vdW-DF2 relaxation of whole layers from a shifted start, with no symmetry, in the DFT code, 3 runs (17 to 19 atoms): 60 to 143 s each on 16 vCPUs (AMD EPYC, Intel Xeon).", "RPBE relaxation of a clean slab (16 atoms): 18 s on 16 vCPUs (AMD EPYC).", "RPBE relaxation of whole layers, with the search for lower states, in the DFT code, 3 runs (17 to 19 atoms): 81 to 490 s each on 16 vCPUs (AMD EPYC, Intel Xeon).", "RPBE relaxation of whole layers from a shifted start, with no symmetry, in the DFT code, 3 runs (17 to 19 atoms): 56 to 78 s each on 16 vCPUs (AMD EPYC).", "r²SCAN+rVV10 single point of a clean slab, with the search for lower states, in the DFT code (16 atoms): 195 s on 16 vCPUs (AMD EPYC).", "r²SCAN+rVV10 states of a free atom in the DFT code (1 atoms): 323 s on 8 vCPUs (AMD EPYC).", "r²SCAN+rVV10 relaxation of a bulk metal in the DFT code (1 atoms): 10 s on 8 vCPUs (AMD EPYC).", "PBEsol single point of a clean slab, with the search for lower states, in the DFT code (16 atoms): 288 s on 16 vCPUs (Intel Xeon).", "PBEsol states of a free atom in the DFT code (1 atoms): 16 s on 8 vCPUs (AMD EPYC).", "PBEsol relaxation of a bulk metal in the DFT code (1 atoms): 7 s on 8 vCPUs (AMD EPYC).", "rev-vdW-DF2 single point of a clean slab, with the search for lower states, in the DFT code (16 atoms): 115 s on 16 vCPUs (AMD EPYC).", "rev-vdW-DF2 states of a free atom in the DFT code (1 atoms): 41 s on 8 vCPUs (AMD EPYC).", "rev-vdW-DF2 relaxation of a bulk metal in the DFT code (1 atoms): 9 s on 8 vCPUs (AMD EPYC).", "RPBE single point of a clean slab, with the search for lower states, in the DFT code (16 atoms): 131 s on 16 vCPUs (AMD EPYC).", "RPBE states of a free atom in the DFT code (1 atoms): 24 s on 8 vCPUs (AMD EPYC).", "RPBE relaxation of a bulk metal in the DFT code (1 atoms): 8 s on 8 vCPUs (AMD EPYC)."]}